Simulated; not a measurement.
{"formula": "Ca2Pd6Sb3", "space_group": "P-62m", "property": "plasma frequency and Fermi velocity", "method": {"name": "r²SCAN", "program": "The DFT code and BoltzTraP2 26.3.1", "known_error": "In our tests on 28 metals, its plasma frequencies missed the measured ones by 13% in the median and were mostly too high, most of all in the magnets Fe and FeSn, at 1.7 and 2.6 times the measured."}, "notes": ["BoltzTraP2 interpolated the bands from 96 irreducible k-points. The sums over the Fermi surface are at 300 K, without spin–orbit coupling. The plasma frequency is Drude's, unscreened. All electrons are taken to have one mean free path λ, which isn't calculated. Correlations that make electrons heavier are left out."], "structure": {"cell": {"a": 7.675, "c": 4.519}, "sites": [["Ca", "2c", "1/3", "2/3", 0], ["Pd", "3f", 0.2064, 0, 0], ["Pd", "3g", 0.7153, 0, 0.5], ["Sb", "3g", 0.3777, 0, 0.5]], "relaxed_in": "r²SCAN", "starting_structure": "a guess, made by putting other elements into a known structure and scaling its cell"}, "values": {"plasma_frequency_eV": 3.0, "rms_fermi_velocity_1e5_m_per_s": 5.22, "resistivity_times_mean_free_path_1e-16_ohm_m2": 30.6, "lowest_plasma_frequency_eV": 2.79, "highest_plasma_frequency_eV": 3.37, "resistivity_times_mean_free_path_along_best_axis_1e-16_ohm_m2": 22.0, "resistivity_times_mean_free_path_along_worst_axis_1e-16_ohm_m2": 38.2}, "ground_state": {"method": "r²SCAN", "program": "dft", "energy_above_hull_meV_per_atom": 67, "magnetic_order": "none"}, "notes_on_the_results": {"notes": ["The plasma frequency is 2.79 eV in the ab plane and 3.37 along c, with a root mean square of 3.00. On their own k-mesh, these sums have 0.26 states per eV and atom at the Fermi level.", "The resistivity times λ is 38.2 × 10⁻¹⁶ Ω m² in the ab plane and 22.0 along c, with a harmonic mean of 30.6."]}, "run_times": {"this_property": ["r²SCAN single point with band energies (11 atoms, 225 k-points, bands at 42 k-points): 37 s on 4 vCPUs (Intel Xeon).", "r²SCAN single point with band energies, 2 runs (11 atoms, 225 k-points): 15 s (bands at 96 k-points) and 59 s (bands at 320 k-points) on 16 vCPUs.", "BoltzTraP2, band interpolation and Boltzmann transport, 2 runs (11 atoms, 6 bands): 3 s (42 irreducible k-points) and 4 s (96 irreducible k-points) on 4 vCPUs (Intel Xeon).", "Together these used 23 vCPU-minutes."]}}